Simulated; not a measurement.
{"film": "amorphous Sn–Zn oxide (Sn:Zn = 1:2)", "defect": "an oxygen vacancy", "series": "Oxygen vacancies in amorphous Sn–Zn oxide (Sn:Zn = 1:2), from site to site", "method": "Plane-wave PAW DFT in our DFT code, at the one k-point (¼, ¼, ¼) and at the film's own fixed lattice. r²SCAN found the structures, with the middle of a smooth cutoff at 330 eV in the searches and then at 540 eV. HSE06, DD-PBE0 and HISS are single points at those structures, at 510 eV. DD-PBE0 has 1/ε∞ = 0.269 of exact exchange, by the film's calculated ε∞, and HISS is a double range-separated hybrid. An even number of electrons was relaxed without spin, and then tested for a lower magnetic state in r²SCAN, but in the hybrids only at saddles with a narrow gap. \"HSE06, relaxed\" is no single point, but has each structure converged again in HSE06. At each charge DFT relaxed starting structures about the site, and for a full shell that stayed there a learned potential proposed more. The lowest form at the site was taken, which needn't be the lowest in the cell. Where hops were searched, it then settled, step by step, into any lower minimum that it reaches with its electrons kept, either over less than 0.2 eV or, if that minimum is no hop away, by a way no higher than its lowest hop. Values are for the settled form unless they say otherwise. A vacancy lies at that O site of the perfect film which is left over when all O are matched to those by the least movement, so it can move while trapped electrons stay on some of the same metals. An ionised one often settles at another site, and its main level then includes that move. Annealing, which wasn't done, would let an ionised one find lower sites and the glass close up further about it, and so raise its levels. Where no other start held two electrons, some moved metals or an O by 1 to 3 Å to make room for them, and how fast such a form arises is unknown. A hop moves an O or H by over 1.5 Å to another site, or changes what an H is bonded to. It keeps any trapped electrons at every minimum and saddle on its way, and in r²SCAN has a barrier back of at least 0.15 eV. Its barrier is r²SCAN's highest saddle over the start, with no zero-point energy or correction for images. Where it has several, those within 0.1 eV of that one were tested too, and some lower ones, as where its prefactor is large. Its rate adds the waiting time over any of them that lengthens the wait by a quarter or more in some method. An untested one may still be the slowest. A rate is along that one way, and counts no time in any minimum but the start. A hop's end may fall further. A single hop may be undone, so these aren't the activation energies of diffusion. Climbing-image nudged elastic bands (NEBs) ran towards the likeliest neighbouring minima. A saddle was sought at each hump, and any that converged was relaxed down both sides, until saddles, or NEBs with no hump, joined the two ends, or a few rounds had run. The lowest hops found are given, with each sort of end in turn. Rates are from harmonic transition-state theory with quantum modes and no thermal expansion, times Skodje and Truhlar's tunnelling factor for a parabolic barrier. A prefactor is one saddle's rate divided by exp(−barrier/kT), so it includes the zero-point energy, which the barrier leaves out. Every method's rate has r²SCAN's prefactor, in which any other mode within 15 cm⁻¹ of zero counts as 15. The modes are the whole cell's, at the lower cutoff. Structures and charges are r²SCAN's. A metal counts as bonded to O and to H within 2.6 and 2.35 Å for Sn and 2.5 and 2.25 Å for Zn. A bond to O is broken or made if it passes that by 0.15 Å on both sides. Coordinates are in Å from the O, the vacant site, the H or the middle of two H.", "film's_making": "The film is modelled by 6 cubic and periodic cells of 154 atoms, with no surface and no hydrogen of their own. They're fully oxidised (Sn at +4, Zn at +2), so no cation dopes them, and they have no carriers. A learned potential cooled each from a melt, at 30 K/ps from 1,900 to 700 K, at no pressure. Its cations began mixed at random, and cells so small can't show whether they would separate. 1 more of this film's cells was dropped for beginning to crystallise. r²SCAN relaxed the cells to zero pressure, though a cube keeps a shear stress, mostly of 1 to 2 GPa, and aged them: it put a vacancy (neutral, and +2) or a proton at each O, or a hydride beside each metal atom, relaxed, undid that and relaxed again, and kept forms that were over 0.04 eV lower with no O–O or metal–metal bond. A wider search can still find lower ones. A sputtered or ALD film isn't made so, and its structure may differ.", "known_errors": "A random sample of defects was repeated, across some tens of amorphous oxides of In or Sn with various other cations. At the same structures, 55 r²SCAN barriers differed in VASP by 0.04 eV (root mean square; 5% of their mean). Against the RPA at the same structures, 227 barriers differed by 14% of their mean in r²SCAN, 8% in HSE06, 7% in DD-PBE0 and 18% in HISS (root mean squares). On average r²SCAN's were 7% lower, and HISS's 7% higher. The following tests are of the same methods in amorphous In–Ga–Zn oxides, and not in this film. At 34 sites r²SCAN's search was repeated with twice the effort and another seed. Of their 50 lowest barriers, 37 stayed within 0.05 eV. The rest moved by a median of 24%, and three several-fold, mostly as the defect began in another form. At the full cutoff and with opposite finite differences, 12 hops' r²SCAN prefactors moved by 0.08 of a decade (root mean square; 20%), but the harmonic approximation itself wasn't tested. Converged again in cells eight times as large, in r²SCAN at the lower cutoff, 61 barriers moved by 0.10 eV (root mean square; 12% of their mean), and most where the defect rearranges the film widely. Nine more had saddles whose filled level lay over r²SCAN's conduction edge or within 0.3 eV of it, and at least four of those ionised. Even with their electrons kept at the defect, the nine fell by 25% on average (17% in HSE06 at those structures), and two by over 75%. ", "lab_check": "Nothing that this method gives for defects in this film has been checked against measurements. Against six measured amorphous oxides with Sn or Mg, HSE06's gaps were on average 31% too narrow, and HISS's and DD-PBE0's 12 and 15% off (root mean squares). What follows is of the same method in oxides of In, Ga and Zn alone. We found no measured barrier or rate that is known to be this defect's, so these values are unchecked. Models of films' anneals and transistors' drift that were built on like calculations have missed their tests against measurements.", "cell": {"atoms": "Sn22 Zn44 O88", "side_Å": 12.43, "film's_density_g/cm³": 5.98}, "site": "cell 3, site 86 (SnZn2), an O that was chosen at random, apart from its cell's others", "charges": [{"charge": "+2", "start": {"vacant_O_site_in_the_perfect_film": {"its_metals_(and_how_many_O_each_has)": "Zn at 1.93 Å (3 O), Zn at 1.95 Å (5 O), Sn at 2.02 Å (6 O)", "Bader_charge_e": -1.28, "electron's_potential_energy_over_the_mean_at_O_eV": 0.2}}, "search": "11 relaxations at neighbouring places, 17 NEBs and 17 saddles", "hops": [{"hop": "the vacancy moves", "saddles_on_the_way": 1, "at_the_highest": "a rearrangement on the way", "film's_change": {"furthest_move": "O by 2.31 Å", "move_over_0.5_Å": "11 O, 6 Zn and 1 Sn", "bonds_broken": "3 Sn–O and 5 Zn–O", "bonds_made": "4 Sn–O and 6 Zn–O"}, "saddle": {"its_unstable_mode_moves_most": "O", "moving_O's_metals": "Zn at 1.92 Å (4 O), Zn at 2.02 Å (5 O), Sn at 2.18 Å (6 O)", "atoms_within_3.5_Å_of_the_moving_O_xyz": "O 0.00 0.00 0.00; Zn 0.83 -1.57 -0.72; Zn 0.75 1.81 -0.45; Sn -2.01 0.42 -0.72; Sn -1.05 -0.24 2.39; O -1.23 2.18 -0.96; O -2.21 0.89 1.28; O -2.25 -1.56 -0.72; O 0.01 -3.04 0.32; O 0.66 -1.03 2.87; O 2.77 -1.69 -0.82; O 2.85 1.63 -0.70", "imaginary_wavenumber_cm⁻¹": 74}, "end": {"metals_about_the_emptied_site": "Sn3"}, "end_over_the_start_eV": {"r²SCAN": -0.68, "HSE06": -0.68, "DD-PBE0": -0.69, "HISS": -0.72, "HSE06, relaxed": -0.69}, "barrier_eV": {"r²SCAN": 0.24, "HSE06": 0.28, "DD-PBE0": 0.29, "HISS": 0.33, "HSE06, relaxed": 0.28}, "barrier's_range_across_methods": {"eV": 0.09, "percent_of_their_mean": 31}, "zero-point_change_eV": -0.01, "rates": {"100 °C": {"prefactor_THz": 1.6, "log10_of_the_rate_per_second": {"r²SCAN": 8.9, "HSE06": 8.5, "DD-PBE0": 8.3, "HISS": 7.7, "HSE06, relaxed": 8.4}, "range_in_decades": 1.2}, "250 °C": {"prefactor_THz": 1.6, "log10_of_the_rate_per_second": {"r²SCAN": 9.8, "HSE06": 9.5, "DD-PBE0": 9.4, "HISS": 9.0, "HSE06, relaxed": 9.5}, "range_in_decades": 0.9}, "400 °C": {"prefactor_THz": 1.6, "log10_of_the_rate_per_second": {"r²SCAN": 10.4, "HSE06": 10.1, "DD-PBE0": 10.1, "HISS": 9.7, "HSE06, relaxed": 10.1}, "range_in_decades": 0.7}}}, {"hop": "the vacancy moves", "saddles_on_the_way": 1, "film's_change": {"furthest_move": "O by 1.90 Å", "move_over_0.5_Å": "2 O and 1 Zn", "bonds_broken": "2 Zn–O", "bonds_made": "5 Zn–O"}, "saddle": {"its_unstable_mode_moves_most": "O", "moving_O's_metals": "Zn at 1.89 Å (4 O), Sn at 1.93 Å (5 O)", "atoms_within_3.5_Å_of_the_moving_O_xyz": "O 0.00 0.00 0.00; Zn 0.45 1.19 -1.40; Sn -1.40 -0.77 1.08; O 0.09 -1.90 1.95; O -2.91 0.03 -0.23; O -1.12 1.04 -2.62; O 0.28 3.01 -0.42; Zn 1.95 -1.17 2.20; O 3.02 -1.05 0.68; Zn 0.17 -2.36 -2.30; O 2.39 1.05 -2.03; Zn -1.33 2.95 0.87; Sn -2.64 -0.11 -2.20; Zn 0.50 -3.37 0.75; Zn 3.44 0.50 -0.30", "imaginary_wavenumber_cm⁻¹": 104}, "end": {"metals_about_the_emptied_site": "Sn2Zn2"}, "end_over_the_start_eV": {"r²SCAN": -0.15, "HSE06": -0.21, "DD-PBE0": -0.2, "HISS": -0.14, "HSE06, relaxed": -0.21}, "barrier_eV": {"r²SCAN": 0.44, "HSE06": 0.42, "DD-PBE0": 0.43, "HISS": 0.52, "HSE06, relaxed": 0.42}, "barrier's_range_across_methods": {"eV": 0.1, "percent_of_their_mean": 23}, "zero-point_change_eV": -0.02, "rates": {"100 °C": {"prefactor_THz": 4.9, "log10_of_the_rate_per_second": {"r²SCAN": 6.7, "HSE06": 7.0, "DD-PBE0": 6.8, "HISS": 5.6, "HSE06, relaxed": 7.0}, "range_in_decades": 1.4}, "250 °C": {"prefactor_THz": 4.5, "log10_of_the_rate_per_second": {"r²SCAN": 8.4, "HSE06": 8.6, "DD-PBE0": 8.5, "HISS": 7.6, "HSE06, relaxed": 8.6}, "range_in_decades": 1.0}, "400 °C": {"prefactor_THz": 4.3, "log10_of_the_rate_per_second": {"r²SCAN": 9.3, "HSE06": 9.5, "DD-PBE0": 9.4, "HISS": 8.7, "HSE06, relaxed": 9.5}, "range_in_decades": 0.8}}}, {"hop": "the vacancy moves", "saddles_on_the_way": 1, "film's_change": {"furthest_move": "O by 2.04 Å", "move_over_0.5_Å": "4 O, 3 Zn and 1 Sn", "bonds_broken": "2 Sn–O and 6 Zn–O", "bonds_made": "4 Sn–O and 3 Zn–O"}, "saddle": {"its_unstable_mode_moves_most": "O", "moving_O's_metals": "Zn at 1.94 Å (4 O), Zn at 2.00 Å (4 O), Zn at 2.03 Å (4 O)", "atoms_within_3.5_Å_of_the_moving_O_xyz": "O 0.00 0.00 0.00; Zn -1.45 1.16 0.56; Zn 0.44 -0.55 -1.87; Zn 1.68 1.11 0.22; Sn -1.44 -2.25 0.36; O -0.52 -2.36 -1.64; O 1.64 1.44 2.20; O 1.55 1.85 -1.98; O -2.83 -1.32 -0.85; O -2.89 1.46 -0.73; O -1.04 -0.32 -3.23; O -1.09 3.00 1.21; O 0.10 -3.24 1.08; O 2.36 -0.78 -2.45", "imaginary_wavenumber_cm⁻¹": 42}, "end": {"metals_about_the_emptied_site": "SnZn3"}, "end_over_the_start_eV": {"r²SCAN": 0.16, "HSE06": 0.2, "DD-PBE0": 0.23, "HISS": 0.32, "HSE06, relaxed": 0.2}, "barrier_eV": {"r²SCAN": 0.6, "HSE06": 0.67, "DD-PBE0": 0.71, "HISS": 0.84, "HSE06, relaxed": 0.68}, "barrier's_range_across_methods": {"eV": 0.24, "percent_of_their_mean": 35}, "zero-point_change_eV": -0.02, "rates": {"100 °C": {"prefactor_THz": 8.4, "log10_of_the_rate_per_second": {"r²SCAN": 4.8, "HSE06": 3.9, "DD-PBE0": 3.4, "HISS": 1.5, "HSE06, relaxed": 3.8}, "range_in_decades": 3.3}, "250 °C": {"prefactor_THz": 7.9, "log10_of_the_rate_per_second": {"r²SCAN": 7.1, "HSE06": 6.4, "DD-PBE0": 6.1, "HISS": 4.8, "HSE06, relaxed": 6.4}, "range_in_decades": 2.3}, "400 °C": {"prefactor_THz": 7.7, "log10_of_the_rate_per_second": {"r²SCAN": 8.4, "HSE06": 7.9, "DD-PBE0": 7.6, "HISS": 6.6, "HSE06, relaxed": 7.8}, "range_in_decades": 1.8}}}]}, {"charge": "0", "start": {"vacant_O_site_in_the_perfect_film": {"its_metals_(and_how_many_O_each_has)": "Zn at 1.93 Å (3 O), Zn at 1.95 Å (5 O), Sn at 2.02 Å (6 O)", "Bader_charge_e": -1.28, "electron's_potential_energy_over_the_mean_at_O_eV": 0.2}, "trapped_electrons": {"of_the_highest_filled_level": "Sn with 4 O has 29% (and gains 1.09 e), Zn with 4 O has 5% (and gains 0.08 e)", "closest_of_those_metals": "Sn–Zn at 3.26 Å, against 3.41 in the perfect film"}}, "search": "12 relaxations at neighbouring places, 14 NEBs and 15 saddles", "ionising": "It can give electrons to the conduction band. In r²SCAN the lowest such way found has its top 0.94 eV over the start. That is only an upper bound, and has no rate, since the band lies well over its true edge at this k-point. That way is lower than any hop that was found at this charge, so in r²SCAN it would probably ionise first.", "hops": [{"hop": "the vacancy moves", "saddles_on_the_way": 1, "film's_change": {"furthest_move": "O by 3.62 Å", "move_over_0.5_Å": "7 O and 2 Zn", "bonds_broken": "3 Sn–O and 4 Zn–O", "bonds_made": "2 Sn–O and 5 Zn–O"}, "saddle": {"its_unstable_mode_moves_most": "O", "moving_O's_metals": "Sn at 2.01 Å (5 O), Zn at 2.02 Å (5 O), Sn at 2.40 Å (5 O)", "atoms_within_3.5_Å_of_the_moving_O_xyz": "O 0.00 0.00 0.00; Sn 0.74 -1.70 0.78; Zn 0.71 1.80 0.59; Sn -2.15 0.97 -0.49; Sn -0.31 -1.15 -2.33; O -0.88 2.44 -0.35; O 1.80 -1.66 -1.06; O -2.66 -0.04 1.08; O -0.51 -1.50 2.46; O -0.40 1.58 2.56; Zn 2.56 0.07 -1.69; O 2.39 1.88 -0.72; O 1.08 0.11 -2.99; O -2.44 0.03 -2.25; O -0.43 -3.31 0.40; Sn -1.71 0.10 2.97", "imaginary_wavenumber_cm⁻¹": 174}, "end": {"trapped_electrons": {"of_the_highest_filled_level": "Sn with 4 O has 33% (and gains 1.01 e)"}, "metals_about_the_emptied_site": "Sn3"}, "end_over_the_start_eV": {"r²SCAN": -0.07, "HSE06": -0.14, "DD-PBE0": -0.14, "HISS": -0.26, "HSE06, relaxed": -0.15}, "barrier_eV": {"r²SCAN": 1.44, "HSE06": 1.74, "DD-PBE0": 1.85, "HISS": 2.16, "HSE06, relaxed": 1.75}, "barrier's_range_across_methods": {"eV": 0.72, "percent_of_their_mean": 40}, "zero-point_change_eV": -0.07, "rates": {"100 °C": {"prefactor_THz": 2700.0, "log10_of_the_rate_per_second": {"DD-PBE0": -9.6}}, "250 °C": {"prefactor_THz": 2300.0, "log10_of_the_rate_per_second": {"DD-PBE0": -2.5}}, "400 °C": {"prefactor_THz": 2100.0, "log10_of_the_rate_per_second": {"DD-PBE0": 1.5}}}, "notes": ["At the saddle, in r²SCAN, HSE06, HISS and relaxed HSE06, the highest filled level lies over the conduction edge or within 0.3 eV of it, so in a larger cell the band may take its electrons.", "Its prefactor is unusually large, as the modes are much softer at the saddle. The harmonic rate may be too high."]}], "notes": ["The search went on past any minimum in which its electrons stayed on the same two metals, or in the same lone pair of a Sn, Sb or Ge, and counted that as its own site."]}], "note_on_the_runs": "A run of rough relaxations has up to four, with the time of all and the steps of the longest.", "run_times": ["rough r²SCAN relaxations of a search, in our DFT code, 6 runs (153 atoms): 395 to 874 s each on 4 vCPUs (AMD EPYC, Intel Xeon).", "rough r²SCAN bands, with their saddles and descents, in our DFT code, 31 runs (153 atoms): 202 to 5,983 s each on 4 vCPUs (AMD EPYC, Intel Xeon).", "r²SCAN saddle search and single point, in our DFT code, 4 runs (153 atoms): 198 to 388 s each on 8 vCPUs (AMD EPYC).", "single points in HSE06, DD-PBE0, HISS, with the search for lower states, in our DFT code, 8 runs (153 atoms): 37 to 117 s each on one H100.", "HSE06 saddle search and single point, in our DFT code, 4 runs (153 atoms): 27 to 39 s each on one H100.", "r²SCAN relaxation and single point, in our DFT code, 5 runs (153 atoms): 163 to 766 s each on 8 vCPUs (AMD EPYC, Intel Xeon).", "HSE06 relaxation and single point, in our DFT code, 4 runs (153 atoms): 20 to 24 s each on one H100.", "the whole cell's rough r²SCAN force constants, by finite differences, in our DFT code, 3 runs (153 atoms): 144 to 153 s each on one H100.", "the whole cell's rough r²SCAN force constants, by finite differences, in our DFT code, 3 runs (153 atoms): 2,696 to 9,269 s each on 16 vCPUs (AMD EPYC, Intel Xeon)."]}